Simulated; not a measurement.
{"formula": "FrBaAsSe4", "space_group": "P2_1/m", "property": "Bader charges", "method": {"name": "r²SCAN+rVV10, with Bader's analysis of the density", "program": "our DFT code", "known_error": "In our tests on over 100 crystals, our DFT code's and VASP's mean charges of an element differed by 0.01 e in the median, and by about 0.3 e at most, in perchlorates, where our DFT code's match a calculation with all the electrons."}, "notes": ["Sites are numbered by element in the order of the structure's list, and are given only where an element's atoms differ by 0.05 e or more.", "A Bader charge is not an oxidation state: in a salt it's usually smaller, and in an alloy it also counts how the atoms share the space.", "Our own script averages the atoms' charges, and gives any maximum of the density on a bond between two like atoms of a non-metal or metalloid to those atoms.", "The values leave out spin–orbit coupling.", "The remaining notes are on the crystal's structure and ground state.", "Nearly all the compounds of Fr from which the hull is built are copies of like elements' compounds, so a missing competing phase is likelier than usual.", "The gap in r²SCAN+rVV10 is typically 20 to 30% too narrow, by our tests."], "structure": {"cell": {"a": 6.828, "b": 7.269, "c": 10.314, "beta": 110.74}, "sites": [["Fr", "2e", 0.1832, 0.25, 0.4114], ["Ba", "2e", 0.2826, 0.25, 0.9659], ["As", "2e", 0.6665, 0.25, 0.7932], ["Se", "2e", 0.8401, 0.25, 0.0346], ["Se", "2e", 0.8899, 0.25, 0.6716], ["Se", "4f", 0.4555, 0.509, 0.7475]], "relaxed_in": "r²SCAN+rVV10", "starting_structure": "a guess, made by putting other elements into another crystal's structure, with its cell estimated from like compounds, by learned potentials and a fit to DFT's volumes"}, "values": {"mean_charges_e": {"Fr": 0.83, "Ba": 1.47, "As": 0.65, "Se": -0.74}, "charges_of_unlike_sites_e": {"Se1": -0.8, "Se2": -0.7, "Se3": -0.72}, "mean_basin_volumes_Å3": {"Fr": 43.7, "Ba": 27.5, "As": 17.1, "Se": 37.8}}, "ground_state": {"method": "r²SCAN+rVV10", "program": "our DFT code", "energy_above_hull_meV_per_atom": 0, "magnetic_order": "none"}, "run_times": {"this_property": ["Our DFT code, r²SCAN+rVV10 single point with Bader charges (14 atoms, 90 k-points): 31 s on 16 vCPUs (Intel Xeon)."]}}